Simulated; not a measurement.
{"series": "Pairs of Ca on a site of Al with a defect between the sites in α-Al2O3, at the charge +2", "what_changes": "the partner", "about": "These values are gathered from the members' own records, and the series may have further members that aren't given here. A pair of members is compared in the methods that have both. The methods disagree on it if two put it in opposite orders, each by more than any stated margin, and it's otherwise too close to tell if one is within that margin. Signs are counted likewise. A percentage is null where the mean size is within the margin. Agreement between methods doesn't show that they're right.", "quantities": [{"quantity": "the relaxation volume with the Fermi level tied to the conduction band's edge, in Å³", "methods_and_checks": ["Plane-wave PAW DFT, from supercells' stresses, with each method on its own lattice. Against measurements, and as a share of their mean size, HSE06 missed the volumes of 12 dopants in Si, Ge, GaAs and diamond by 20% on average, the pressure shifts of 16 levels in Si, Ge, GaAs and InP by 19%, and the traceless dipoles of 6 defects in Si and diamond by 26%, with every clear sign right. Most of those levels' shifts are largely the band's own. No other host was checked, and so no oxide or nitride."], "members": [{"member": "an interstitial Cu", "HSE06": 41.6, "DD-r²SCAN": 40.5, "r²SCAN": 41.2}, {"member": "an interstitial H", "HSE06": 33.5, "DD-r²SCAN": 33.0, "r²SCAN": 32.8}], "agreement": {"margin": 0.7, "all methods": {"on_each_member's_sign": {"agree": 2, "disagree": 0}, "on_each_pair's_order": {"agree": 1, "disagree": 0}}, "DD-r²SCAN against HSE06": {"on_each_member's_sign": {"agree": 2, "disagree": 0}, "on_each_pair's_order": {"agree": 1, "disagree": 0}, "mean_difference": -0.8, "mean_absolute_difference_as_percent_of_the_mean_size": 2.1, "mean_absolute_difference_in_changes_between_members_as_percent_of_their_mean_size": 7.4}, "r²SCAN against HSE06": {"on_each_member's_sign": {"agree": 2, "disagree": 0}, "on_each_pair's_order": {"agree": 1, "disagree": 0}, "mean_difference": -0.55, "mean_absolute_difference_as_percent_of_the_mean_size": 1.5, "mean_absolute_difference_in_changes_between_members_as_percent_of_their_mean_size": 3.7}}}]}